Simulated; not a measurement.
{"property": "segregation of a dopant, solute or vacancy to a planar fault", "host": "Ru", "host_structure": "hcp", "fault": "coherent twin boundary on (1 0 -1 2)", "guest": "W on a site of Ru", "series": ["Guests on sites of Ru at the coherent twin boundary on (1 0 -1 2) in hcp Ru"], "definition": "A segregation energy is that of the cell with the guest at a site, less that with it at the reference, 8.2 Å from the fault's middle. A negative one means that the fault binds the guest. The crystal is mirrored across the boundary.", "method": "r²SCAN, with plane waves and PAW, in a fixed periodic cell of 264 sites, in which the faults lie 17 Å apart and the guest 10.3 Å from its images. The learned potential PET-MAD, which knows no charge, relaxed 15 starts, with the guest or its neighbours pushed off each site. r²SCAN relaxed every atom, from each ideal site, keeping each start's symmetry. The plane waves faded out smoothly about a cutoff of 450 eV, with Gaussian smearing of 0.2 eV, and energies are taken to zero width. It was relaxed on 3×3×1 k-points, and its energy is on 6×6×2. The DFT code's search for lower electronic states ran on each final structure, on the coarser mesh, and included magnetic ones. PBEsol and RPBE repeated the main sites as single points on r²SCAN's structures, at 360 and 360 eV. The structures were scaled by 0.996 for PBEsol and 1.011 for RPBE, which brings the pure host to that functional's own volume. There is no spin–orbit coupling, and no vibration or temperature. Neighbours are listed out to 3.22 Å, or to 1.22 times the nearest one's distance if that is more.", "known_errors": "These segregation energies haven't been checked against measurements. Wider or longer cells, or denser k-meshes, moved the energies of ten substitutional solutes in nonmagnetic elemental metals by 0.005 eV (5%) on average, and at most by 0.02. Larger cells weren't tried in compounds. A search with three times the starts and no symmetry changed one of 13 cases drawn at random, none of them an interstitial, by over 0.01 eV. That was Ni in TiN, by 0.06, which can leave its site in several directions. A metal's expansion is an estimate, corrected by the finer mesh's stress and a guessed stiffness, and can differ by 0.05 Å from its relaxed structure's.", "segregation_energy_on_the_tighter_site_in_the_fault's_middle_plane_eV": {"r2SCAN": -0.003, "PBEsol": 0.035, "RPBE": 0.01}, "agreement": "A method is within 0.01 of zero, so the sign is unsure. They span 0.038, or 238% of their mean size.", "lowest_site_near_the_fault": {"height_ang": 0.0, "segregation_energy_eV": {"r2SCAN": -0.214, "PBEsol": -0.256, "RPBE": -0.187}}, "sites": [{"height_ang": 0.0, "segregation_energy_eV": {"r2SCAN": -0.003, "PBEsol": 0.035, "RPBE": 0.01}, "r2SCAN": {"without_the_guest": {"neighbours_ang": "4 Ru at 2.530, 1 Ru at 2.589, 4 Ru at 2.641, 2 Ru at 2.704", "bader_charge_e": -0.01}, "neighbours_ang": "4 Ru at 2.533, 1 Ru at 2.604, 4 Ru at 2.654, 2 Ru at 2.768", "move_off_the_site_ang": 0.0, "bader_charge_e": 0.9, "segregation_on_the_coarser_mesh_eV": 0.0}}, {"height_ang": 0.0, "segregation_energy_eV": {"r2SCAN": -0.214, "PBEsol": -0.256, "RPBE": -0.187}, "r2SCAN": {"without_the_guest": {"neighbours_ang": "1 Ru at 2.589, 4 Ru at 2.669, 2 Ru at 2.704, 4 Ru at 2.928, 2 Ru at 2.934", "bader_charge_e": 0.01}, "neighbours_ang": "1 Ru at 2.593, 2 Ru at 2.683, 4 Ru at 2.702, 4 Ru at 2.924, 2 Ru at 2.934", "move_off_the_site_ang": 0.0, "bader_charge_e": 0.88, "segregation_on_the_coarser_mesh_eV": -0.21}}, {"height_ang": -1.31, "segregation_energy_eV": {"r2SCAN": -0.091}, "r2SCAN": {"without_the_guest": {"neighbours_ang": "1 Ru at 2.619, 2 Ru at 2.641, 2 Ru at 2.647, 2 Ru at 2.669, 2 Ru at 2.704, 2 Ru at 2.715, 1 Ru at 2.802", "bader_charge_e": -0.01}, "neighbours_ang": "2 Ru at 2.635, 1 Ru at 2.646, 2 Ru at 2.669, 2 Ru at 2.674, 2 Ru at 2.727, 2 Ru at 2.732, 1 Ru at 2.853", "move_off_the_site_ang": 0.04, "bader_charge_e": 0.89, "segregation_on_the_coarser_mesh_eV": -0.094}}, {"height_ang": -7.66, "segregation_energy_eV": {"r2SCAN": -0.004}, "r2SCAN": {"without_the_guest": {"neighbours_ang": "3 Ru at 2.635, 2 Ru at 2.644, 1 Ru at 2.652, 4 Ru at 2.704, 2 Ru at 2.709", "bader_charge_e": 0.0}, "neighbours_ang": "3 Ru at 2.645, 2 Ru at 2.658, 1 Ru at 2.665, 6 Ru at 2.720", "move_off_the_site_ang": 0.0, "bader_charge_e": 0.91, "segregation_on_the_coarser_mesh_eV": 0.003}}, {"height_ang": -8.18, "role": "the reference", "stands_at_eV": 0.0, "r2SCAN": {"without_the_guest": {"neighbours_ang": "4 Ru at 2.637, 2 Ru at 2.654, 2 Ru at 2.697, 2 Ru at 2.704, 2 Ru at 2.709", "bader_charge_e": 0.0}, "neighbours_ang": "3 Ru at 2.647, 1 Ru at 2.654, 2 Ru at 2.667, 4 Ru at 2.717, 2 Ru at 2.721", "move_off_the_site_ang": 0.0, "bader_charge_e": 0.91}}], "relaxation_volume_at_the_reference_from_the_cell's_pressure_r2SCAN_ang3": 2.3, "clean_fault_r2SCAN": {"energy_mJ_per_m2": 981, "expansion_along_the_normal_ang": 0.09, "volume_for_each_site_ang3": 13.57}, "perfect_crystal_r2SCAN": {"space_group": "P6_3/mmc (194)", "unstrained_cell_to_which_the_indices_refer": {"a_ang": 2.704, "b_ang": 2.704, "c_ang": 4.263, "alpha": 90.0, "beta": 90.0, "gamma": 120.0}, "bulk_modulus_at_fixed_shape_and_sites_GPa": 338}, "structures_r2SCAN": {"about": "The atoms are those nearest the guest, in Å from it, with z along the fault's normal.", "cell_ang": [[8.113, -6.333, 0.0], [8.113, 6.333, 0.0], [0.0, 0.0, 34.85]], "at_a_height_of_0.0_ang": ["W 0.000 0.000 0.000", "Ru -1.368 -0.871 -1.945", "Ru -1.368 -0.871 1.945", "Ru 1.368 -0.871 -1.945", "Ru 1.368 -0.871 1.945", "Ru 0.000 -2.604 0.000", "Ru -1.358 1.865 -1.313", "Ru -1.358 1.865 1.313", "Ru 1.358 1.865 -1.313", "Ru 1.358 1.865 1.313", "Ru 2.768 0.009 0.000", "Ru -2.768 0.009 0.000", "Ru 0.000 0.875 -3.447", "Ru 0.000 0.875 3.447", "Ru 2.701 -2.581 0.000", "Ru -2.701 -2.581 0.000", "Ru 0.000 3.742 0.000", "Ru 0.000 -2.867 -2.917", "Ru 0.000 -2.867 2.917", "Ru -2.704 0.881 -3.455", "Ru -2.704 0.881 3.455", "Ru 2.704 0.881 -3.455", "Ru 2.704 0.881 3.455", "Ru 0.000 3.460 -2.920", "Ru 0.000 3.460 2.920", "Ru 4.062 -0.881 -1.961", "Ru 4.062 -0.881 1.961", "Ru -4.062 -0.881 -1.961", "Ru -4.062 -0.881 1.961", "Ru -2.707 3.755 0.000"], "at_the_reference": ["W 0.000 0.000 0.000", "Ru 0.000 2.594 0.519", "Ru -1.363 0.853 2.104", "Ru 1.363 0.853 2.104", "Ru 0.000 -0.277 -2.639", "Ru 1.359 -2.030 -1.070", "Ru -1.359 -2.030 -1.070", "Ru 1.352 -1.756 1.568", "Ru -1.352 -1.756 1.568", "Ru 2.719 0.005 -0.007", "Ru -2.719 0.005 -0.007", "Ru -1.367 1.731 -1.593", "Ru 1.367 1.731 -1.593", "Ru 0.000 -0.872 3.649", "Ru -2.705 2.583 0.520", "Ru 2.705 2.583 0.520", "Ru 2.703 -0.282 -2.625", "Ru -2.703 -0.282 -2.625", "Ru 0.000 -3.749 0.520", "Ru 0.000 2.861 3.151", "Ru 0.000 -2.865 -3.160", "Ru 2.705 -0.873 3.654", "Ru -2.705 -0.873 3.654", "Ru -1.350 4.312 -1.067", "Ru 1.350 4.312 -1.067", "Ru -4.055 0.851 2.100", "Ru 4.055 0.851 2.100", "Ru 2.704 -3.753 0.519", "Ru -2.704 -3.753 0.519", "Ru 4.057 -2.023 -1.071"]}, "run_times": ["r²SCAN relaxation of the perfect crystal, in the DFT code (2 atoms): 19 s on 8 vCPUs (AMD EPYC).", "a search of a boundary's structures on the learned potential PET-MAD (44 atoms): 78 s on 16 vCPUs (AMD EPYC).", "r²SCAN relaxation of a fault, with single points of it and of the perfect crystal, in the DFT code (44 atoms): 1,285 s on 16 vCPUs (AMD EPYC).", "a search of a guest's sites and forms on the learned potential PET-MAD (264 atoms): 99 s on 16 vCPUs (AMD EPYC).", "r²SCAN runs of the wide cell without a guest, in the DFT code, 2 runs (264 atoms): 454 to 813 s each on 16 vCPUs (AMD EPYC).", "r²SCAN relaxation and single point of a guest at one site, in the DFT code, 5 runs (264 atoms): 163 to 193 s each on one H200.", "PBEsol search for the perfect crystal's volume, in the DFT code (2 atoms): 7 s on 8 vCPUs (AMD EPYC).", "PBEsol single points on r²SCAN's structures, in the DFT code, 3 runs (264 atoms): 1,416 to 2,440 s each on 32 vCPUs (AMD EPYC).", "RPBE search for the perfect crystal's volume, in the DFT code (2 atoms): 9 s on 8 vCPUs (AMD EPYC).", "RPBE single points on r²SCAN's structures, in the DFT code, 3 runs (264 atoms): 1,499 to 2,335 s each on 32 vCPUs (AMD EPYC, Intel Xeon)."]}